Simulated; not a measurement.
{"formula": "Ba4AgCuO6", "space_group": "Cmcm", "property": "Bader charges", "method": {"name": "r²SCAN+U (U = 3 eV on Cu), with Bader's analysis of the density", "program": "our DFT code", "known_error": "In our tests on over 100 crystals, our DFT code's and VASP's mean charges of an element differed by 0.01 e in the median, and by about 0.3 e at most, in perchlorates, where our DFT code's match a calculation with all the electrons."}, "notes": ["Sites are numbered by element in the order of the structure's list, and are given only where an element's atoms differ by 0.05 e or more.", "A Bader charge is not an oxidation state: in a salt it's usually smaller, and in an alloy it also counts how the atoms share the space.", "Our own script averages the atoms' charges, and gives any maximum of the density on a bond between two like atoms of a non-metal or metalloid to those atoms.", "The remaining notes are on the crystal's structure and ground state.", "In our tests on oxides, the gap in r²SCAN with a U missed measured ones by 0.5 eV on average, and was about as often too wide as too narrow."], "values": {"mean_charges_e": {"Ag": 0.47, "Ba": 1.51, "Cu": 1.06, "O": -1.26}, "charges_of_unlike_sites_e": {"O1": -1.26, "O2": -1.21, "O3": -1.32}, "mean_basin_volumes_Å3": {"Ag": 19.6, "Ba": 23.7, "Cu": 11.3, "O": 14.4}}, "structure": {"cell": {"a": 13.138, "b": 5.704, "c": 11.314}, "sites": [["Ag", "4c", 0, 0.4271, 0.25], ["Ba", "8e", 0.3529, 0, 0], ["Ba", "8g", 0.1434, 0.9413, 0.25], ["Cu", "4a", 0, 0, 0], ["O", "8e", 0.1452, 0, 0], ["O", "8f", 0, 0.252, 0.6021], ["O", "8g", 0.1598, 0.4192, 0.25]], "relaxed_in": "r²SCAN+U (U = 3 eV on Cu)", "starting_structure": "a guess, made by putting other elements into another crystal's structure, and relaxing or resizing it with learned potentials"}, "ground_state": {"method": "r²SCAN+U", "program": "our DFT code", "energy_above_hull_meV_per_atom": 0, "magnetic_order": "none"}, "run_times": {"this_property": ["Our DFT code, r²SCAN+U single point with Bader charges (24 atoms, 120 k-points): 26 s on 16 vCPUs (AMD EPYC)."]}}